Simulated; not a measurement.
{"material": "Fm-3m Rh(100) on P4₂/mnm GeO₂(110)", "family": "metals on semiconductors and insulators", "design": {"substrate": "GeO2", "film": "Rh", "fit": 1}, "method": "One abrupt interface between two stoichiometric slabs in vacuum, at 0 K, with the film strained to the substrate. Indices are on the axes of each space group's standard setting. Each crystal was relaxed beforehand in r²SCAN+rVV10 in VASP. The learned potential PET-MAD ranked its faces and endings, and with D3 chose the arrangement, and but for magnetic metals and some other magnets set the film's thinning and inner displacements and each slab's far face, which DFT holds as they are. r²SCAN+rVV10 in our DFT code (PAW, 480 eV, dipole correction) relaxed up to 6 Å on each side of the interface, and the same atoms of each slab alone, for up to three pairs of endings. The values are those of the pair with the highest work of separation less the cost of its two cuts, which is the potential's less what the bare slabs gain in DFT. Band edges are those of the unstrained bulk crystals in HSE06, plus any spin–orbit shift from r²SCAN in VASP, lined up by the atoms' potentials in each slab's middle, and followed to the interface along any field there.", "check_against_measurements": {"summary": "The barriers were compared with published measurements on 249 pairs, whatever face was measured and with a pair's two barriers related by its measured gap, and were 0.45 eV off for electrons and 0.53 for holes (root mean square), with the largest misses on wide gaps. Their differences between two substrates under one metal beat predicting none, though for electrons only narrowly without the gaps of over 5 eV, but those between two metals on one substrate didn't: they were 0.44 eV off against 0.38, though 70% of those measured at 0.2 eV or more had the right sign. The works were compared with those of 62 pairs, mostly from liquid drops on ceramics or glass and then raised by 28% (the median by which the solid metals' calculated surface energies exceed their liquids' measured surface tensions), and were 0.76 J/m² too high on average, most of all on nitrides, SiC and diamond, and their differences were worse than predicting none (1.04 against 0.54 J/m²). The dipole is unchecked. Where two metals' barriers were calculated to differ by 0.65 eV or more, the measured difference was typically a third of that, so a ranking of metals is the calculation's, and may not hold in real contacts. The 25 electron barriers that were calculated at 0.6 eV or less, with 1.5 eV or more for holes, were 0.5 eV too low on average. About a fifth of the library was added after this comparison: most of its magnets, ordered alloys and semimetals, every crystal of over 24 atoms, and those with Pr, Nd or a noble gas. Eleven electron barriers with those metals, seven of them Cr's, were then 0.77 eV off, or 0.43 without Cr on BN, which was 2.2 eV too low. Three more were stopped unfinished.", "properties": {"electron barrier": {"bar": "missed, with an error in a change of substrate of 0.63 eV, against a bar of 0.40 and 1.31 for predicting no change", "least_change_taken_as_resolved": "0.65 eV"}, "hole barrier": {"bar": "missed, with an error in a change of substrate of 0.80 eV, against a bar of 0.40 and 1.71 for predicting no change", "least_change_taken_as_resolved": "0.8 eV"}}, "failed": {"a barrier's change between two metals on one substrate": "an error of 0.44 eV, against a bar of 0.40 and 0.38 for predicting no change", "work of separation": "an error in a change of 1.04 J/m², against a bar of 0.45 and 0.54 for predicting no change"}}, "known_limit": "Against measurements of liquid metals on crystals with a gap, this method's works of separation did worse than predicting no change. They are those of ideal, clean faces, and can be many times the measured ones, above all on diamond, SiC and nitrides.", "warnings": ["Nothing tests how far the two crystals would react in time, or whether this interface could be grown. Other faces, endings or oxygen contents can give very different values."], "substrate": {"formula": "GeO2", "space_group": "P4_2/mnm", "lattice_lengths_A": [4.4, 4.4, 2.875], "face": "(110)", "cells_in_the_ending": 1, "outer_planes_before_relaxing": "O, Ge₂O₂ at 1.2 Å, O at 2.4 Å", "on_the_relaxed_bare_face": "each element's outermost atom lies at a depth of 0.0 Å for O and 1.1 Å for Ge", "hse06_gap_eV": 3.75, "r2scan_rvv10_gap_without_spin_orbit_coupling_eV": 2.51, "spin_orbit_coupling_included": true, "bare_ionisation_energy_eV": 9.31, "bare_electron_affinity_eV": 5.56}, "film": {"formula": "Rh", "space_group": "Fm-3m", "lattice_lengths_A": [3.795, 3.795, 3.795], "face": "(100)", "cells_in_the_ending": 1, "outer_planes_before_relaxing": "Rh, Rh at 1.9 Å", "note": "The lattice lengths are the unstrained crystal's, and the bare levels the strained film's.", "bare_work_function_eV": 5.19}, "fit": "5 cells of Rh(100) on 2 of GeO₂(110), with [031] along [001], in 35.8 Å² and 107 atoms; the film is strained by +3.7% and −4.2% in the plane and +0.6% along its normal", "values": {"electron_barrier_eV": 1.33, "hole_barrier_eV": 2.42, "work_of_separation_J_per_m2": 1.7, "shortest_distance_across_A": 1.97, "interface_dipole_eV": -1.71}, "standard_errors": {}, "definitions": {"electron_barrier_eV": "The substrate's conduction edge less the Fermi level.", "hole_barrier_eV": "The Fermi level less the substrate's valence edge.", "work_of_separation_J_per_m2": "The energy to part the interface into two relaxed slabs, with the film still strained.", "shortest_distance_across_A": "The shortest distance between an atom of the substrate and one of the film.", "interface_dipole_eV": "How far joining raises the film's levels against the substrate's, from where a common vacuum level puts them."}, "search": ["the learned potential PET-MAD, with D3's dispersion, relaxed 32 placings, and has a work of separation of 1.48 J/m² for this one", "GeO₂ ends, before relaxing and in one cell of its face, in O, Ge₂O₂ at 1.2 Å, O at 2.4 Å"], "other_endings": [], "bonding": "shortest distance across 1.97 Å (Rh–O, the film's atom first); contacts within 1.17 times their covalent radii and 0.7 Å of both atoms' shortest: Rh–O 8.4 per nm² at 1.97–2.19 Å, Rh–Ge 5.6 per nm² at 2.63–2.69 Å", "structure": {"cell_A": [[5.751, 0.0, 0.0], [0.0, 6.222, 0.0], [0.0, 0.0, 44.8]], "symbols": "O Ge Ge O O O O Ge Ge O O O O Ge Ge O O O O Ge Ge O O O O Ge Ge O O O O Ge Ge O O O O Ge Ge O O O O Ge Ge O O O O Ge Ge O O O O Ge Ge O O O O Ge Ge O O O O Ge Ge O O O Rh Rh Rh Rh Rh Rh Rh Rh Rh Rh Rh Rh Rh Rh Rh Rh Rh Rh Rh Rh Rh Rh Rh Rh Rh Rh Rh Rh Rh Rh Rh Rh Rh Rh Rh", "substrate_atoms": 72, "positions_from_the_learned_potential_A": [[5.75, 0.0, 6.79], [5.75, 3.11, 8.18], [1.44, 6.22, 7.87], [1.44, 1.96, 7.89], [1.44, 4.26, 7.88], [0.0, 6.22, 9.23], [5.75, 3.11, 9.98], [5.75, 6.22, 11.11], [1.44, 3.11, 11.21], [1.44, 5.0, 11.16], [1.44, 1.22, 11.16], [0.0, 3.11, 12.37], [0.0, 0.0, 13.06], [0.0, 3.11, 14.27], [1.44, 0.0, 14.27], [1.44, 1.9, 14.27], [1.44, 4.32, 14.27], [0.0, 0.0, 15.48], [0.0, 3.11, 16.17], [0.0, 0.0, 17.38], [1.44, 3.11, 17.38], [1.44, 5.01, 17.38], [1.44, 1.21, 17.38], [0.0, 3.11, 18.59], [0.0, 0.0, 19.28], [5.75, 3.11, 20.51], [1.39, 6.22, 20.5], [1.45, 1.91, 20.53], [1.45, 4.31, 20.53], [0.0, 6.22, 21.69], [5.75, 3.12, 22.46], [0.0, 0.01, 24.4], [1.44, 3.1, 23.67], [1.48, 5.04, 23.84], [1.47, 1.19, 23.79], [5.75, 3.11, 24.83], [2.87, 0.0, 6.79], [2.87, 3.11, 8.18], [4.31, 6.22, 7.87], [4.31, 1.96, 7.89], [4.31, 4.26, 7.88], [2.88, 6.22, 9.23], [2.87, 3.11, 9.98], [2.87, 6.22, 11.11], [4.31, 3.11, 11.21], [4.31, 5.0, 11.16], [4.31, 1.22, 11.16], [2.88, 3.11, 12.37], [2.88, 0.0, 13.06], [2.88, 3.11, 14.27], [4.31, 0.0, 14.27], [4.31, 1.9, 14.27], [4.31, 4.32, 14.27], [2.88, 0.0, 15.48], [2.88, 3.11, 16.17], [2.88, 0.0, 17.38], [4.31, 3.11, 17.38], [4.31, 5.01, 17.38], [4.31, 1.21, 17.38], [2.88, 3.11, 18.59], [2.88, 0.0, 19.28], [2.88, 3.11, 20.46], [4.36, 6.22, 20.5], [4.3, 1.91, 20.53], [4.3, 4.31, 20.53], [2.88, 6.22, 21.7], [2.88, 3.12, 22.49], [2.88, 0.0, 23.46], [4.31, 3.12, 23.67], [4.28, 5.04, 23.82], [4.28, 1.19, 23.83], [2.87, 3.11, 25.0], [4.56, 5.59, 38.01], [5.13, 1.23, 36.18], [5.7, 3.1, 34.28], [5.13, 1.23, 32.38], [5.71, 3.1, 30.46], [5.11, 1.24, 28.57], [5.71, 3.09, 26.8], [5.71, 3.1, 38.01], [0.53, 4.96, 36.18], [1.1, 0.61, 34.28], [0.53, 4.96, 32.38], [1.11, 0.61, 30.47], [0.55, 4.96, 28.56], [1.08, 0.59, 26.71], [2.26, 4.34, 38.01], [2.83, 6.21, 36.18], [3.4, 1.85, 34.28], [2.83, 6.21, 32.38], [3.41, 1.85, 30.49], [2.83, 6.21, 28.55], [3.38, 1.81, 26.69], [3.41, 1.86, 38.01], [3.98, 3.72, 36.18], [4.55, 5.59, 34.28], [3.98, 3.72, 32.38], [4.55, 5.59, 30.48], [3.97, 3.74, 28.59], [4.57, 5.6, 26.72], [1.11, 0.61, 38.01], [1.68, 2.47, 36.18], [2.25, 4.34, 34.28], [1.68, 2.47, 32.38], [2.25, 4.34, 30.49], [1.69, 2.46, 28.59], [2.29, 4.38, 26.7]], "relaxed_positions_A": [[5.75, 0.0, 6.79], [5.75, 3.11, 8.18], [1.44, 6.22, 7.87], [1.44, 1.96, 7.89], [1.44, 4.26, 7.88], [0.0, 6.22, 9.23], [5.75, 3.11, 9.98], [5.75, 6.22, 11.11], [1.44, 3.11, 11.21], [1.44, 5.0, 11.16], [1.44, 1.22, 11.16], [0.0, 3.11, 12.37], [0.0, 0.0, 13.06], [0.0, 3.11, 14.27], [1.44, 0.0, 14.27], [1.44, 1.9, 14.27], [1.44, 4.32, 14.27], [0.0, 0.0, 15.48], [0.0, 3.11, 16.17], [0.0, 0.0, 17.38], [1.44, 3.11, 17.38], [1.44, 5.01, 17.38], [1.44, 1.21, 17.38], [0.0, 3.11, 18.59], [0.0, 0.0, 19.28], [5.75, 3.11, 20.51], [1.39, 6.22, 20.51], [1.45, 1.91, 20.53], [1.45, 4.31, 20.52], [-0.0, 6.22, 21.69], [5.75, 3.12, 22.44], [0.0, 0.01, 24.39], [1.44, 3.1, 23.65], [1.48, 5.03, 23.83], [1.47, 1.19, 23.77], [5.75, 3.11, 24.81], [2.87, 0.0, 6.79], [2.87, 3.11, 8.18], [4.31, 6.22, 7.87], [4.31, 1.96, 7.89], [4.31, 4.26, 7.88], [2.88, 6.22, 9.23], [2.87, 3.11, 9.98], [2.87, 6.22, 11.11], [4.31, 3.11, 11.21], [4.31, 5.0, 11.16], [4.31, 1.22, 11.16], [2.88, 3.11, 12.37], [2.88, 0.0, 13.06], [2.88, 3.11, 14.27], [4.31, 0.0, 14.27], [4.31, 1.9, 14.27], [4.31, 4.32, 14.27], [2.88, 0.0, 15.48], [2.88, 3.11, 16.17], [2.88, 0.0, 17.38], [4.31, 3.11, 17.38], [4.31, 5.01, 17.38], [4.31, 1.21, 17.38], [2.88, 3.11, 18.59], [2.88, 0.0, 19.28], [2.88, 3.11, 20.47], [4.36, 6.22, 20.51], [4.3, 1.91, 20.52], [4.3, 4.31, 20.52], [2.88, 6.22, 21.69], [2.88, 3.12, 22.47], [2.88, 0.0, 23.46], [4.31, 3.13, 23.65], [4.28, 5.04, 23.8], [4.27, 1.2, 23.82], [2.87, 3.11, 24.97], [4.56, 5.58, 38.0], [5.14, 1.23, 36.17], [5.71, 3.09, 34.27], [5.14, 1.23, 32.37], [5.71, 3.09, 30.44], [5.12, 1.24, 28.56], [5.71, 3.09, 26.78], [5.71, 3.1, 38.0], [0.54, 4.96, 36.17], [1.11, 0.61, 34.27], [0.54, 4.96, 32.37], [1.11, 0.6, 30.46], [0.56, 4.95, 28.56], [1.1, 0.58, 26.71], [2.26, 4.34, 38.0], [2.84, 6.2, 36.17], [3.41, 1.85, 34.27], [2.84, 6.2, 32.37], [3.41, 1.85, 30.47], [2.84, 6.21, 28.55], [3.39, 1.82, 26.67], [3.41, 1.85, 38.0], [3.99, 3.72, 36.17], [4.56, 5.58, 34.27], [3.99, 3.71, 32.37], [4.56, 5.58, 30.46], [3.97, 3.74, 28.58], [4.57, 5.6, 26.72], [1.11, 0.61, 38.0], [1.69, 2.47, 36.17], [2.26, 4.34, 34.27], [1.69, 2.47, 32.37], [2.26, 4.34, 30.47], [1.7, 2.44, 28.58], [2.28, 4.37, 26.67]], "largest_force_eV_per_A": 0.028}, "run_times": ["structure search with the learned potential PET-MAD and D3 (107 atoms): 288 s on 16 vCPUs (AMD EPYC).", "r²SCAN+rVV10 potentials and edges of a bulk crystal in our DFT code (6 atoms): 4 s on 16 vCPUs (AMD EPYC).", "HSE06 band edges of a bulk crystal in our DFT code (6 atoms): 5 s on 16 vCPUs (AMD EPYC).", "r²SCAN+rVV10 relaxation of a slab in our DFT code, 3 runs (35 to 107 atoms): 33 to 1,098 s each on 16 vCPUs (Intel Xeon).", "r²SCAN+rVV10 single point of a slab in our DFT code, 3 runs (35 to 107 atoms): 56 to 523 s each on 16 vCPUs (Intel Xeon)."]}